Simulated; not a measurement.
{"material": "Pm-3m LaPb₃(110) on F-43m AlSb(110)", "family": "metals on semiconductors and insulators", "design": {"substrate": "AlSb", "film": "LaPb3", "fit": 1}, "method": "One abrupt interface between two stoichiometric slabs in vacuum, at 0 K, with the film strained to the substrate. Indices are on the axes of each space group's standard setting. Each crystal was relaxed beforehand in r²SCAN+rVV10 in VASP. The learned potential PET-MAD ranked its faces and endings, and with D3 chose the arrangement, and but for magnetic metals and some other magnets set the film's thinning and inner displacements and each slab's far face, which DFT holds as they are. r²SCAN+rVV10 in our DFT code (PAW, 480 eV, dipole correction) relaxed up to 6 Å on each side of the interface, and the same atoms of each slab alone, for up to three pairs of endings. The values are those of the pair with the highest work of separation less the cost of its two cuts, which is the potential's less what the bare slabs gain in DFT. Band edges are those of the unstrained bulk crystals in HSE06, plus any spin–orbit shift from r²SCAN in VASP, lined up by the atoms' potentials in each slab's middle, and followed to the interface along any field there.", "check_against_measurements": {"summary": "The barriers were compared with published measurements on 249 pairs, whatever face was measured and with a pair's two barriers related by its measured gap, and were 0.45 eV off for electrons and 0.53 for holes (root mean square), with the largest misses on wide gaps. Their differences between two substrates under one metal beat predicting none, though for electrons only narrowly without the gaps of over 5 eV, but those between two metals on one substrate didn't: they were 0.44 eV off against 0.38, though 70% of those measured at 0.2 eV or more had the right sign. The works were compared with those of 62 pairs, mostly from liquid drops on ceramics or glass and then raised by 28% (the median by which the solid metals' calculated surface energies exceed their liquids' measured surface tensions), and were 0.76 J/m² too high on average, most of all on nitrides, SiC and diamond, and their differences were worse than predicting none (1.04 against 0.54 J/m²). The dipole is unchecked. Where two metals' barriers were calculated to differ by 0.65 eV or more, the measured difference was typically a third of that, so a ranking of metals is the calculation's, and may not hold in real contacts. The 25 electron barriers that were calculated at 0.6 eV or less, with 1.5 eV or more for holes, were 0.5 eV too low on average. About a fifth of the library was added after this comparison: most of its magnets, ordered alloys and semimetals, every crystal of over 24 atoms, and those with Pr, Nd or a noble gas. Eleven electron barriers with those metals, seven of them Cr's, were then 0.77 eV off, or 0.43 without Cr on BN, which was 2.2 eV too low. Three more were stopped unfinished.", "properties": {"electron barrier": {"bar": "missed, with an error in a change of substrate of 0.63 eV, against a bar of 0.40 and 1.31 for predicting no change", "least_change_taken_as_resolved": "0.65 eV"}, "hole barrier": {"bar": "missed, with an error in a change of substrate of 0.80 eV, against a bar of 0.40 and 1.71 for predicting no change", "least_change_taken_as_resolved": "0.8 eV"}}, "failed": {"a barrier's change between two metals on one substrate": "an error of 0.44 eV, against a bar of 0.40 and 0.38 for predicting no change", "work of separation": "an error in a change of 1.04 J/m², against a bar of 0.45 and 0.54 for predicting no change"}}, "known_limit": "Against measurements of liquid metals on crystals with a gap, this method's works of separation did worse than predicting no change. They are those of ideal, clean faces, and can be many times the measured ones, above all on diamond, SiC and nitrides. Our DFT code often warns that a k-mesh, which is shifted off Γ, lacks the crystal's symmetry. For 107 bulk crystals with that warning, the HSE06 gaps were within 0.1 eV of VASP's. Its effect on the slabs is untested.", "warnings": ["Nothing tests how far the two crystals would react in time, or whether this interface could be grown. Other faces, endings or oxygen contents can give very different values."], "caution": "Some of these results are doubtful; see the notes after them.", "substrate": {"formula": "AlSb", "space_group": "F-43m", "lattice_lengths_A": [6.165, 6.165, 6.165], "face": "(110)", "cells_in_the_ending": 1, "outer_planes_before_relaxing": "AlSb, AlSb at 2.2 Å", "on_the_relaxed_bare_face": "each element's outermost atom lies at a depth of 0.0 Å for Sb and 0.8 Å for Al", "hse06_gap_eV": 1.55, "r2scan_rvv10_gap_without_spin_orbit_coupling_eV": 1.45, "spin_orbit_coupling_included": true, "bare_ionisation_energy_eV": 5.07, "bare_electron_affinity_eV": 3.51}, "film": {"formula": "LaPb3", "space_group": "Pm-3m", "lattice_lengths_A": [4.921, 4.921, 4.921], "face": "(110)", "cells_in_the_ending": 1, "outer_planes_before_relaxing": "LaPb, Pb₂ at 1.7 Å", "on_the_relaxed_bare_face": "each element's outermost atom lies at a depth of 0.0 Å for Pb and 0.4 Å for La", "note": "The lattice lengths are the unstrained crystal's, and the bare levels the strained film's.", "bare_work_function_eV": 3.26}, "fit": "3 cells of LaPb₃(110) on 4 of AlSb(110), with [1-11] along [1-10], in 107.5 Å² and 136 atoms; the film is strained by +2.3% and +2.3% in the plane and −1.7% along its normal", "values": {"electron_barrier_eV": 1.02, "hole_barrier_eV": 0.53, "work_of_separation_J_per_m2": 0.98, "shortest_distance_across_A": 2.8, "interface_dipole_eV": -1.27}, "standard_errors": {}, "definitions": {"electron_barrier_eV": "The substrate's conduction edge less the Fermi level.", "hole_barrier_eV": "The Fermi level less the substrate's valence edge.", "work_of_separation_J_per_m2": "The energy to part the interface into two relaxed slabs, with the film still strained.", "shortest_distance_across_A": "The shortest distance between an atom of the substrate and one of the film.", "interface_dipole_eV": "How far joining raises the film's levels against the substrate's, from where a common vacuum level puts them."}, "search": ["the learned potential PET-MAD, with D3's dispersion, relaxed 32 placings of 3 pairs of endings, and has a work of separation of 1.02 J/m² for this one", "AlSb ends, before relaxing and in one cell of its face, in AlSb, AlSb at 2.2 Å", "LaPb₃ ends, before relaxing and in one cell of its face, in LaPb, Pb₂ at 1.7 Å"], "other_endings": ["in the same DFT with LaPb₃ ending in Pb, LaPb at 1.7 Å (the cut goes through a plane of Pb₂, and leaves it partly filled, with Pb), which ranks 0.18 J/m² behind: electron barrier 0.93 eV, hole barrier 0.62 eV, dipole −0.51 eV and work of separation 0.83 J/m², with a bare work function of 3.93 eV for LaPb₃ and Pb–Al nearest across (its joined cell's furthest atom, of Pb, moved 3.98 Å; less sure, for a rearranged joined cell)", "in the same DFT with LaPb₃ ending in Pb₂, LaPb at 1.7 Å, which ranks 0.29 J/m² behind: electron barrier 1.11 eV, hole barrier 0.45 eV, dipole −0.67 eV and work of separation 0.68 J/m², with a bare work function of 3.95 eV for LaPb₃ and Pb–Al nearest across (its joined cell's furthest atom, of Pb, moved 1.06 Å)"], "bonding": "shortest distance across 2.80 Å (Pb–Al, the film's atom first); contacts within 1.17 times their covalent radii and 0.7 Å of both atoms' shortest: Pb–Al 2.8 per nm² at 2.80–3.06 Å, La–Sb 4.7 per nm² at 3.06–3.63 Å, Pb–Sb 1.9 per nm² at 3.22–3.25 Å, La–Al 3.7 per nm² at 3.24–3.75 Å", "structure": {"cell_A": [[8.719, 0.0, 0.0], [0.0, 12.33, 0.0], [0.0, 0.0, 50.4]], "symbols": "Al Sb Al Sb Al Sb Al Sb Al Sb Al Sb Al Sb Al Sb Al Sb Al Sb Al Sb Al Sb Al Sb Al Sb Al Sb Al Sb Al Sb Al Sb Al Sb Al Sb Al Sb Al Sb Al Sb Al Sb Al Sb Al Sb Al Sb Al Sb Al Sb Al Sb Al Sb Al Sb Al Sb Al Sb Al Sb Al Sb Al Sb Al Sb Al Sb Al Sb Al Sb Al Sb Al Sb Al Sb Pb Pb La Pb Pb Pb La Pb Pb Pb La Pb Pb Pb La Pb Pb Pb La Pb Pb Pb La Pb Pb Pb La Pb Pb Pb La Pb Pb Pb La Pb Pb Pb La Pb Pb Pb La Pb Pb Pb La Pb", "substrate_atoms": 88, "positions_from_the_learned_potential_A": [[8.71, 0.49, 8.01], [2.18, 1.73, 7.2], [2.18, 3.06, 9.53], [0.0, 4.61, 9.67], [8.72, 0.02, 11.83], [2.18, 1.57, 11.78], [2.18, 3.08, 13.99], [0.0, 4.62, 13.99], [0.0, 0.0, 16.17], [2.18, 1.54, 16.17], [2.18, 3.08, 18.34], [0.0, 4.62, 18.34], [0.0, 0.0, 20.52], [2.18, 1.54, 20.52], [2.18, 3.08, 22.7], [0.0, 4.62, 22.7], [0.02, 12.29, 24.88], [2.16, 1.54, 24.89], [2.22, 3.09, 27.05], [8.71, 4.6, 27.06], [0.25, 0.11, 29.08], [2.31, 1.81, 29.39], [8.71, 6.65, 8.01], [2.18, 7.9, 7.2], [2.18, 9.22, 9.53], [0.0, 10.77, 9.67], [8.72, 6.19, 11.83], [2.18, 7.74, 11.78], [2.18, 9.25, 13.99], [0.0, 10.79, 13.99], [0.0, 6.17, 16.17], [2.18, 7.71, 16.17], [2.18, 9.25, 18.34], [0.0, 10.79, 18.34], [0.0, 6.17, 20.52], [2.18, 7.71, 20.52], [2.18, 9.25, 22.7], [0.0, 10.79, 22.7], [0.0, 6.18, 24.88], [2.19, 7.7, 24.88], [2.21, 9.11, 27.12], [0.07, 10.72, 27.05], [8.51, 6.3, 29.1], [2.17, 7.54, 29.37], [4.35, 0.49, 8.01], [6.54, 1.73, 7.2], [6.54, 3.06, 9.53], [4.36, 4.61, 9.67], [4.36, 0.02, 11.83], [6.54, 1.57, 11.78], [6.54, 3.08, 13.99], [4.36, 4.62, 13.99], [4.36, 0.0, 16.17], [6.54, 1.54, 16.17], [6.54, 3.08, 18.34], [4.36, 4.62, 18.34], [4.36, 0.0, 20.52], [6.54, 1.54, 20.52], [6.54, 3.08, 22.7], [4.36, 4.62, 22.7], [4.3, 12.29, 24.94], [6.53, 1.45, 24.81], [6.52, 3.1, 26.86], [4.37, 4.64, 26.95], [4.34, 12.3, 29.6], [6.55, 1.52, 28.98], [4.35, 6.65, 8.01], [6.54, 7.9, 7.2], [6.54, 9.22, 9.53], [4.36, 10.77, 9.67], [4.36, 6.19, 11.83], [6.54, 7.74, 11.78], [6.54, 9.25, 13.99], [4.36, 10.79, 13.99], [4.36, 6.17, 16.17], [6.54, 7.71, 16.17], [6.54, 9.25, 18.34], [4.36, 10.79, 18.34], [4.36, 6.17, 20.52], [6.54, 7.71, 20.52], [6.54, 9.25, 22.7], [4.36, 10.79, 22.7], [4.38, 6.22, 24.82], [6.56, 7.75, 24.89], [6.47, 9.37, 27.0], [4.26, 10.84, 27.24], [4.46, 5.92, 29.28], [6.35, 7.88, 29.18], [1.34, 1.62, 43.19], [4.44, 11.78, 43.2], [1.43, 10.82, 41.51], [7.24, 0.53, 41.82], [4.35, 11.83, 39.9], [1.43, 1.57, 39.89], [7.24, 0.54, 38.18], [1.43, 10.81, 38.17], [1.43, 1.57, 36.46], [4.34, 11.84, 36.46], [1.43, 10.86, 34.75], [7.2, 0.4, 34.96], [4.14, 11.94, 32.75], [1.53, 1.56, 32.97], [7.12, 0.47, 31.77], [1.21, 10.85, 31.29], [4.24, 5.73, 43.19], [7.34, 3.56, 43.2], [4.34, 2.6, 41.51], [1.43, 4.64, 41.82], [7.25, 3.61, 39.9], [4.33, 5.68, 39.89], [1.43, 4.65, 38.18], [4.34, 2.59, 38.17], [4.33, 5.68, 36.46], [7.25, 3.62, 36.46], [4.4, 2.59, 34.61], [1.53, 4.71, 34.79], [7.53, 3.44, 33.27], [4.26, 5.88, 33.19], [1.77, 4.62, 31.35], [5.07, 3.56, 31.04], [7.15, 9.84, 43.19], [1.53, 7.67, 43.2], [7.24, 6.71, 41.51], [4.34, 8.75, 41.82], [1.44, 7.72, 39.9], [7.24, 9.79, 39.89], [4.34, 8.76, 38.18], [7.25, 6.7, 38.17], [7.24, 9.79, 36.46], [1.43, 7.73, 36.46], [7.19, 6.72, 34.83], [4.29, 8.84, 34.82], [1.35, 7.73, 33.09], [7.25, 9.69, 33.06], [4.22, 8.9, 31.49], [7.33, 6.05, 31.63]], "relaxed_positions_A": [[8.71, 0.49, 8.01], [2.18, 1.73, 7.2], [2.18, 3.06, 9.53], [0.0, 4.61, 9.67], [8.72, 0.02, 11.83], [2.18, 1.57, 11.78], [2.18, 3.08, 13.99], [0.0, 4.62, 13.99], [0.0, 0.0, 16.17], [2.18, 1.54, 16.17], [2.18, 3.08, 18.34], [0.0, 4.62, 18.34], [0.0, 0.0, 20.52], [2.18, 1.54, 20.52], [2.18, 3.08, 22.7], [0.0, 4.62, 22.7], [0.02, 12.29, 24.89], [2.15, 1.55, 24.89], [2.19, 3.07, 27.08], [8.7, 4.61, 27.07], [0.18, 0.09, 29.1], [2.22, 1.82, 29.44], [8.71, 6.65, 8.01], [2.18, 7.9, 7.2], [2.18, 9.22, 9.53], [0.0, 10.77, 9.67], [8.72, 6.19, 11.83], [2.18, 7.74, 11.78], [2.18, 9.25, 13.99], [0.0, 10.79, 13.99], [0.0, 6.17, 16.17], [2.18, 7.71, 16.17], [2.18, 9.25, 18.34], [0.0, 10.79, 18.34], [0.0, 6.17, 20.52], [2.18, 7.71, 20.52], [2.18, 9.25, 22.7], [0.0, 10.79, 22.7], [-0.01, 6.17, 24.89], [2.17, 7.7, 24.87], [2.22, 9.1, 27.13], [0.05, 10.71, 27.06], [8.52, 6.3, 29.13], [2.19, 7.54, 29.37], [4.35, 0.49, 8.01], [6.54, 1.73, 7.2], [6.54, 3.06, 9.53], [4.36, 4.61, 9.67], [4.36, 0.02, 11.83], [6.54, 1.57, 11.78], [6.54, 3.08, 13.99], [4.36, 4.62, 13.99], [4.36, 0.0, 16.17], [6.54, 1.54, 16.17], [6.54, 3.08, 18.34], [4.36, 4.62, 18.34], [4.36, 0.0, 20.52], [6.54, 1.54, 20.52], [6.54, 3.08, 22.7], [4.36, 4.62, 22.7], [4.3, 12.3, 24.94], [6.53, 1.45, 24.82], [6.52, 3.08, 26.89], [4.36, 4.61, 26.95], [4.26, 12.3, 29.6], [6.48, 1.52, 29.02], [4.35, 6.65, 8.01], [6.54, 7.9, 7.2], [6.54, 9.22, 9.53], [4.36, 10.77, 9.67], [4.36, 6.19, 11.83], [6.54, 7.74, 11.78], [6.54, 9.25, 13.99], [4.36, 10.79, 13.99], [4.36, 6.17, 16.17], [6.54, 7.71, 16.17], [6.54, 9.25, 18.34], [4.36, 10.79, 18.34], [4.36, 6.17, 20.52], [6.54, 7.71, 20.52], [6.54, 9.25, 22.7], [4.36, 10.79, 22.7], [4.36, 6.2, 24.84], [6.54, 7.74, 24.89], [6.44, 9.37, 27.01], [4.24, 10.86, 27.23], [4.48, 5.94, 29.25], [6.35, 7.92, 29.23], [1.36, 1.66, 43.25], [4.45, 11.81, 43.26], [1.45, 10.85, 41.58], [7.26, 0.57, 41.89], [4.36, 11.87, 39.96], [1.44, 1.61, 39.96], [7.26, 0.57, 38.24], [1.45, 10.85, 38.24], [1.44, 1.61, 36.53], [4.36, 11.87, 36.53], [1.46, 10.86, 34.81], [7.25, 0.43, 35.01], [4.24, 11.96, 32.92], [1.6, 1.58, 33.07], [7.22, 0.55, 31.83], [1.23, 10.86, 31.34], [4.26, 5.77, 43.25], [7.36, 3.59, 43.26], [4.35, 2.63, 41.58], [1.45, 4.68, 41.89], [7.27, 3.65, 39.96], [4.35, 5.72, 39.96], [1.45, 4.68, 38.24], [4.36, 2.63, 38.24], [4.35, 5.72, 36.53], [7.26, 3.65, 36.53], [4.43, 2.62, 34.71], [1.57, 4.75, 34.88], [7.57, 3.48, 33.32], [4.34, 5.9, 33.28], [1.78, 4.58, 31.44], [5.1, 3.59, 31.11], [7.17, 9.88, 43.25], [1.55, 7.7, 43.26], [7.26, 6.74, 41.58], [4.35, 8.79, 41.89], [1.46, 7.76, 39.96], [7.26, 9.83, 39.96], [4.35, 8.79, 38.24], [7.26, 6.74, 38.24], [7.26, 9.83, 36.53], [1.45, 7.76, 36.53], [7.26, 6.76, 34.9], [4.3, 8.81, 34.89], [1.38, 7.71, 33.16], [7.27, 9.74, 33.1], [4.18, 8.97, 31.54], [7.37, 6.09, 31.68]], "largest_force_eV_per_A": 0.02}, "notes_on_the_results": {"warnings": ["The joined cell has rearranged, moving an atom of Pb in LaPb₃ by 1.2 Å, and another search could end elsewhere."]}, "run_times": ["structure search with the learned potential PET-MAD and D3 (136 atoms): 291 s on 16 vCPUs (AMD EPYC).", "r²SCAN+rVV10 potentials and edges of a bulk crystal in our DFT code (2 atoms): 8 s on 16 vCPUs (AMD EPYC).", "HSE06 band edges of a bulk crystal in our DFT code (2 atoms): 15 s on 16 vCPUs (AMD EPYC).", "r²SCAN+rVV10 relaxation of a slab in our DFT code, 7 runs (48 to 136 atoms): 46 to 681 s each on 16 vCPUs (Intel Xeon).", "r²SCAN+rVV10 single point of a slab in our DFT code, 7 runs (48 to 136 atoms): 74 to 654 s each on 16 vCPUs (Intel Xeon)."]}